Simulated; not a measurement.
{"material": "Pm-3m LaB₆(111) on P6₃/m Si₃N₄(10-10)", "family": "metals on semiconductors and insulators", "design": {"substrate": "Si3N4", "film": "LaB6", "fit": 1}, "method": "One abrupt interface between two stoichiometric slabs in vacuum, at 0 K, with the film strained to the substrate. Indices are on the axes of each space group's standard setting. Each crystal was relaxed beforehand in r²SCAN+rVV10 in VASP. The learned potential PET-MAD ranked its faces and endings, and with D3 chose the arrangement, and but for magnetic metals and some other magnets set the film's thinning and inner displacements and each slab's far face, which DFT holds as they are. r²SCAN+rVV10 in our DFT code (PAW, 480 eV, dipole correction) relaxed up to 6 Å on each side of the interface, and the same atoms of each slab alone, for up to three pairs of endings. The values are those of the pair with the highest work of separation less the cost of its two cuts, which is the potential's less what the bare slabs gain in DFT. Band edges are those of the unstrained bulk crystals in HSE06, plus any spin–orbit shift from r²SCAN in VASP, lined up by the atoms' potentials in each slab's middle, and followed to the interface along any field there.", "check_against_measurements": {"summary": "The barriers were compared with published measurements on 249 pairs, whatever face was measured and with a pair's two barriers related by its measured gap, and were 0.45 eV off for electrons and 0.53 for holes (root mean square), with the largest misses on wide gaps. Their differences between two substrates under one metal beat predicting none, though for electrons only narrowly without the gaps of over 5 eV, but those between two metals on one substrate didn't: they were 0.44 eV off against 0.38, though 70% of those measured at 0.2 eV or more had the right sign. The works were compared with those of 62 pairs, mostly from liquid drops on ceramics or glass and then raised by 28% (the median by which the solid metals' calculated surface energies exceed their liquids' measured surface tensions), and were 0.76 J/m² too high on average, most of all on nitrides, SiC and diamond, and their differences were worse than predicting none (1.04 against 0.54 J/m²). The dipole is unchecked. Where two metals' barriers were calculated to differ by 0.65 eV or more, the measured difference was typically a third of that, so a ranking of metals is the calculation's, and may not hold in real contacts. The 25 electron barriers that were calculated at 0.6 eV or less, with 1.5 eV or more for holes, were 0.5 eV too low on average. About a fifth of the library was added after this comparison: most of its magnets, ordered alloys and semimetals, every crystal of over 24 atoms, and those with Pr, Nd or a noble gas. Eleven electron barriers with those metals, seven of them Cr's, were then 0.77 eV off, or 0.43 without Cr on BN, which was 2.2 eV too low. Three more were stopped unfinished.", "properties": {"electron barrier": {"bar": "missed, with an error in a change of substrate of 0.63 eV, against a bar of 0.40 and 1.31 for predicting no change", "least_change_taken_as_resolved": "0.65 eV"}, "hole barrier": {"bar": "missed, with an error in a change of substrate of 0.80 eV, against a bar of 0.40 and 1.71 for predicting no change", "least_change_taken_as_resolved": "0.8 eV"}}, "failed": {"a barrier's change between two metals on one substrate": "an error of 0.44 eV, against a bar of 0.40 and 0.38 for predicting no change", "work of separation": "an error in a change of 1.04 J/m², against a bar of 0.45 and 0.54 for predicting no change"}}, "known_limit": "Against measurements of liquid metals on crystals with a gap, this method's works of separation did worse than predicting no change. They are those of ideal, clean faces, and can be many times the measured ones, above all on diamond, SiC and nitrides.", "warnings": ["Nothing tests how far the two crystals would react in time, or whether this interface could be grown. Other faces, endings or oxygen contents can give very different values."], "caution": "Some of these results are doubtful; see the notes after them.", "substrate": {"formula": "Si3N4", "space_group": "P6_3/m", "lattice_lengths_A": [7.597, 7.597, 2.903], "face": "(10-10)", "cells_in_the_ending": 1, "outer_planes_before_relaxing": "Si, N₃ at 0.6 Å, Si at 1.1 Å, Si at 1.5 Å", "on_the_relaxed_bare_face": "each element's outermost atom lies at a depth of 0.0 Å for N and 0.1 Å for Si", "hse06_gap_eV": 5.79, "r2scan_rvv10_gap_without_spin_orbit_coupling_eV": 4.97, "spin_orbit_coupling_included": false, "bare_ionisation_energy_eV": 7.53, "bare_electron_affinity_eV": 1.74}, "film": {"formula": "LaB6", "space_group": "Pm-3m", "lattice_lengths_A": [4.148, 4.148, 4.148], "face": "(111)", "cells_in_the_ending": 1, "outer_planes_before_relaxing": "B₃, La at 0.5 Å, B₃ at 1.0 Å, B₃ at 2.4 Å", "on_the_relaxed_bare_face": "each element's outermost atom lies at a depth of 0.0 Å for B and 0.5 Å for La", "note": "The lattice lengths are the unstrained crystal's, and the bare levels the strained film's.", "bare_work_function_eV": 3.93}, "fit": "3 cells of LaB₆(111) on 4 of Si₃N₄(10-10), with [10-1] along [0001], in 88.2 Å² and 273 atoms; the film is strained by −0.3% and −1.0% in the plane and +0.5% along its normal", "values": {"electron_barrier_eV": 3.56, "hole_barrier_eV": 2.24, "work_of_separation_J_per_m2": 1.82, "shortest_distance_across_A": 1.55, "interface_dipole_eV": -1.37}, "standard_errors": {}, "definitions": {"electron_barrier_eV": "The substrate's conduction edge less the Fermi level.", "hole_barrier_eV": "The Fermi level less the substrate's valence edge.", "work_of_separation_J_per_m2": "The energy to part the interface into two relaxed slabs, with the film still strained.", "shortest_distance_across_A": "The shortest distance between an atom of the substrate and one of the film.", "interface_dipole_eV": "How far joining raises the film's levels against the substrate's, from where a common vacuum level puts them."}, "search": ["the learned potential PET-MAD, with D3's dispersion, relaxed 32 placings, and has a work of separation of 2.00 J/m² for this one", "Si₃N₄ ends, before relaxing and in one cell of its face, in Si, N₃ at 0.6 Å, Si at 1.1 Å, Si at 1.5 Å", "LaB₆ ends, before relaxing and in one cell of its face, in B₃, La at 0.5 Å, B₃ at 1.0 Å, B₃ at 2.4 Å"], "other_endings": [], "bonding": "shortest distance across 1.55 Å (B–N, the film's atom first); contacts within 1.17 times their covalent radii and 0.7 Å of both atoms' shortest: B–N 5.7 per nm² at 1.55–1.81 Å, B–Si 4.5 per nm² at 1.97–2.20 Å, La–N 3.4 per nm² at 2.35–2.84 Å, La–Si 2.3 per nm² at 2.87–3.32 Å", "structure": {"cell_A": [[-5.805, 0.0, 0.0], [-2.903, -15.194, 0.0], [0.0, 0.0, 43.2]], "symbols": "Si N N N Si Si N N Si Si N N N Si Si N N N Si Si N N Si Si N N N Si Si N N N Si Si N N Si Si N N N Si Si N N N Si Si N N Si Si N N N Si Si N N N Si Si N N Si Si N N N Si Si N N N Si Si N N Si Si N N N Si Si N N N Si Si N N Si Si N N N Si Si N N N Si Si N N Si Si N N N Si Si N N N Si Si N N Si Si N N N Si Si N N N Si Si N N Si Si N N N Si Si N N N Si Si N N Si Si N N N Si Si N N N Si Si N N Si Si N N N Si B B B La B B B B B B La B B B B B B La B B B B B B La B B B B B B La B B B B B B La B B B B B B La B B B B B B La B B B B B B La B B B B B B La B B B B B B La B B B B B B La B B B B B B La B B B B B B La B B B B B B La B B B", "substrate_atoms": 168, "positions_from_the_learned_potential_A": [[-5.08, -0.23, 6.8], [-3.63, -3.8, 6.62], [-3.63, -1.03, 6.73], [-5.08, -6.21, 6.92], [-3.63, -5.27, 7.32], [-3.63, -2.59, 7.69], [-5.08, -2.32, 8.64], [-3.63, -5.25, 9.08], [-5.08, -5.19, 10.02], [-5.08, -2.2, 10.38], [-3.63, -1.36, 10.82], [-5.08, -6.58, 11.04], [-5.08, -3.79, 11.05], [-3.63, -7.38, 11.53], [-5.08, -4.01, 12.77], [-3.63, -0.0, 13.25], [-3.63, -4.82, 13.27], [-5.08, -2.43, 13.47], [-3.63, -1.59, 13.92], [-3.63, -6.22, 14.29], [-5.08, -6.19, 15.24], [-3.63, -1.41, 15.64], [-5.08, -1.38, 16.59], [-5.08, -6.0, 16.96], [-3.63, -5.17, 17.41], [-5.08, -2.78, 17.61], [-5.08, -7.6, 17.63], [-3.63, -3.58, 18.11], [-5.08, -0.22, 19.35], [-3.64, -3.77, 19.81], [-3.62, -1.01, 19.89], [-5.11, -6.21, 19.96], [-3.66, -5.38, 20.39], [-3.64, -2.43, 20.89], [-5.13, -2.4, 21.8], [-3.7, -5.16, 22.09], [-5.15, -5.28, 23.02], [-5.14, -2.53, 23.52], [-3.67, -1.72, 23.92], [-5.18, -6.87, 23.7], [-5.19, -4.05, 24.17], [-3.65, -7.4, 24.32], [-2.18, -0.23, 6.8], [-6.53, -3.8, 6.62], [-0.73, -1.03, 6.73], [-2.18, -6.21, 6.92], [-6.53, -5.27, 7.32], [-0.73, -2.59, 7.69], [-2.18, -2.32, 8.64], [-6.53, -5.25, 9.08], [-2.18, -5.19, 10.02], [-2.18, -2.2, 10.38], [-0.73, -1.36, 10.82], [-2.18, -6.58, 11.04], [-2.18, -3.79, 11.05], [-6.53, -7.38, 11.53], [-2.18, -4.01, 12.77], [-0.73, -0.0, 13.25], [-6.53, -4.82, 13.27], [-2.18, -2.43, 13.47], [-0.73, -1.59, 13.92], [-6.53, -6.22, 14.29], [-2.18, -6.19, 15.24], [-0.73, -1.41, 15.64], [-2.18, -1.38, 16.59], [-2.18, -6.0, 16.96], [-6.53, -5.17, 17.41], [-2.18, -2.78, 17.61], [-2.18, -7.6, 17.63], [-0.73, -3.58, 18.11], [-2.18, -0.22, 19.35], [-0.74, -3.78, 19.79], [-0.74, -1.02, 19.87], [-2.21, -6.21, 19.97], [-6.56, -5.38, 20.39], [-0.75, -2.45, 20.86], [-2.17, -2.49, 21.87], [-6.58, -5.15, 22.07], [-2.23, -5.37, 22.94], [-2.25, -2.63, 23.62], [-0.8, -1.69, 24.19], [-2.23, -7.01, 23.39], [-2.3, -4.24, 24.27], [-6.67, -7.36, 24.43], [-5.08, -7.83, 6.8], [-3.63, -11.4, 6.62], [-3.63, -8.63, 6.73], [-5.08, -13.8, 6.92], [-3.63, -12.86, 7.32], [-3.63, -10.19, 7.69], [-5.08, -9.92, 8.64], [-3.63, -12.85, 9.08], [-5.08, -12.78, 10.02], [-5.08, -9.79, 10.38], [-3.63, -8.96, 10.82], [-5.08, -14.18, 11.04], [-5.08, -11.39, 11.05], [-3.63, -14.98, 11.53], [-5.08, -11.61, 12.77], [-3.63, -7.6, 13.25], [-3.63, -12.42, 13.27], [-5.08, -10.03, 13.47], [-3.63, -9.19, 13.92], [-3.63, -13.82, 14.29], [-5.08, -13.79, 15.24], [-3.63, -9.0, 15.64], [-5.08, -8.97, 16.59], [-5.08, -13.6, 16.96], [-3.63, -12.77, 17.41], [-5.08, -10.37, 17.61], [-5.08, -15.19, 17.63], [-3.63, -11.18, 18.11], [-5.08, -7.81, 19.35], [-3.61, -11.37, 19.85], [-3.62, -8.61, 19.89], [-5.06, -13.81, 20.04], [-3.61, -12.98, 20.5], [-3.6, -10.0, 20.93], [-5.05, -9.96, 21.91], [-3.61, -12.8, 22.23], [-5.07, -12.86, 23.17], [-4.96, -9.99, 23.65], [-3.53, -9.18, 24.21], [-5.21, -14.4, 24.11], [-4.86, -11.58, 24.25], [-3.68, -15.13, 24.45], [-2.18, -7.83, 6.8], [-6.53, -11.4, 6.62], [-6.53, -8.63, 6.73], [-7.98, -13.8, 6.92], [-6.53, -12.86, 7.32], [-6.53, -10.19, 7.69], [-2.18, -9.92, 8.64], [-6.53, -12.85, 9.08], [-7.98, -12.78, 10.02], [-2.18, -9.79, 10.38], [-6.53, -8.96, 10.82], [-7.98, -14.18, 11.04], [-2.18, -11.39, 11.05], [-6.53, -14.98, 11.53], [-7.98, -11.61, 12.77], [-6.53, -7.6, 13.25], [-6.53, -12.42, 13.27], [-2.18, -10.03, 13.47], [-6.53, -9.19, 13.92], [-6.53, -13.82, 14.29], [-7.98, -13.79, 15.24], [-6.53, -9.0, 15.64], [-2.18, -8.97, 16.59], [-7.98, -13.6, 16.96], [-6.53, -12.77, 17.41], [-2.18, -10.37, 17.61], [-7.98, -15.19, 17.63], [-6.53, -11.18, 18.11], [-2.18, -7.81, 19.35], [-6.51, -11.38, 19.85], [-6.53, -8.61, 19.89], [-7.97, -13.81, 20.04], [-6.51, -12.98, 20.48], [-6.5, -10.01, 20.92], [-2.13, -10.0, 21.92], [-6.49, -12.82, 22.21], [-7.94, -12.83, 23.17], [-2.08, -10.02, 23.65], [-6.43, -9.21, 24.39], [-8.06, -14.46, 23.76], [-7.68, -11.57, 24.35], [-3.81, -0.13, 24.4], [-1.99, -8.83, 36.58], [-5.69, -5.15, 36.58], [-3.6, -8.83, 36.58], [-2.8, -5.91, 36.17], [-6.55, -8.09, 35.83], [-5.7, -6.61, 35.84], [-4.84, -8.09, 35.83], [-4.83, -7.09, 34.35], [-5.7, -8.59, 34.35], [-6.56, -7.09, 34.36], [-2.79, -9.29, 33.81], [-3.67, -6.41, 33.37], [-2.8, -4.89, 33.38], [-1.92, -6.41, 33.37], [-1.94, -5.39, 31.92], [-2.79, -6.92, 31.93], [-3.65, -5.39, 31.92], [-5.7, -7.59, 31.45], [-6.54, -4.72, 30.92], [-2.8, -8.27, 30.95], [-4.79, -4.71, 30.94], [-1.93, -8.76, 29.53], [-5.61, -5.25, 29.52], [-3.67, -8.78, 29.54], [-2.69, -5.91, 28.8], [-6.54, -8.09, 28.56], [-5.59, -6.61, 28.58], [-4.81, -8.16, 28.54], [-4.72, -7.11, 27.11], [-5.76, -8.65, 27.11], [-6.45, -7.05, 27.14], [-2.94, -9.32, 26.79], [-3.44, -6.55, 26.08], [-2.53, -4.83, 25.69], [-1.73, -6.45, 26.07], [-4.89, -3.76, 36.58], [-2.79, -0.09, 36.58], [-6.5, -3.76, 36.58], [-5.7, -0.84, 36.17], [-3.65, -3.03, 35.83], [-2.79, -1.54, 35.84], [-1.94, -3.03, 35.83], [-1.93, -2.03, 34.35], [-2.79, -3.53, 34.35], [-3.66, -2.03, 34.36], [-5.69, -4.22, 33.81], [-0.77, -1.34, 33.37], [-8.6, -15.02, 33.38], [-4.83, -1.34, 33.37], [-4.84, -0.33, 31.92], [-5.7, -1.85, 31.93], [-0.75, -0.32, 31.92], [-2.79, -2.53, 31.45], [-6.59, -14.86, 30.94], [-5.67, -3.2, 30.91], [-4.84, -14.83, 30.94], [-4.74, -3.72, 29.48], [-2.78, -0.17, 29.5], [-6.49, -3.74, 29.45], [-5.65, -0.87, 28.99], [-3.55, -3.07, 28.44], [-2.65, -1.54, 28.48], [-1.81, -3.07, 28.43], [-1.78, -2.06, 26.99], [-2.69, -3.56, 26.94], [-3.54, -1.98, 27.06], [-5.54, -4.32, 26.48], [-0.55, -1.49, 25.93], [-2.94, -15.07, 26.34], [-4.68, -1.08, 26.26], [-4.89, -13.89, 36.58], [-2.79, -10.22, 36.58], [-6.5, -13.89, 36.58], [-5.7, -10.97, 36.17], [-3.65, -13.16, 35.83], [-2.79, -11.67, 35.84], [-7.74, -13.16, 35.83], [-7.74, -12.16, 34.35], [-2.79, -13.66, 34.35], [-3.66, -12.16, 34.36], [-5.69, -14.35, 33.81], [-6.57, -11.47, 33.37], [-5.7, -9.95, 33.38], [-4.83, -11.47, 33.37], [-4.84, -10.46, 31.92], [-5.7, -11.98, 31.93], [-6.55, -10.45, 31.92], [-2.79, -12.66, 31.45], [-3.67, -9.79, 30.96], [-5.74, -13.33, 30.96], [-1.93, -9.79, 30.95], [-4.9, -13.8, 29.54], [-2.82, -10.28, 29.52], [-6.66, -13.82, 29.53], [-5.77, -10.93, 29.02], [-3.82, -13.06, 28.54], [-2.93, -11.58, 28.49], [-7.88, -13.09, 28.52], [-7.94, -12.12, 27.02], [-3.01, -13.61, 27.11], [-3.92, -12.08, 27.01], [-5.84, -14.14, 26.89], [-6.98, -11.48, 25.79], [-6.07, -9.9, 25.92], [-5.15, -11.45, 25.75]], "relaxed_positions_A": [[-5.08, -0.23, 6.8], [-3.63, -3.8, 6.62], [-3.63, -1.03, 6.73], [-5.08, -6.21, 6.92], [-3.63, -5.27, 7.32], [-3.63, -2.59, 7.69], [-5.08, -2.32, 8.64], [-3.63, -5.25, 9.08], [-5.08, -5.19, 10.02], [-5.08, -2.2, 10.38], [-3.63, -1.36, 10.82], [-5.08, -6.58, 11.04], [-5.08, -3.79, 11.05], [-3.63, -7.38, 11.53], [-5.08, -4.01, 12.77], [-3.63, 0.0, 13.25], [-3.63, -4.82, 13.27], [-5.08, -2.43, 13.47], [-3.63, -1.59, 13.92], [-3.63, -6.22, 14.29], [-5.08, -6.19, 15.24], [-3.63, -1.41, 15.64], [-5.08, -1.38, 16.59], [-5.08, -6.0, 16.96], [-3.63, -5.17, 17.41], [-5.08, -2.78, 17.61], [-5.08, -7.6, 17.63], [-3.63, -3.58, 18.11], [-5.08, -0.22, 19.35], [-3.64, -3.77, 19.81], [-3.62, -1.01, 19.88], [-5.11, -6.21, 19.96], [-3.67, -5.38, 20.41], [-3.64, -2.43, 20.91], [-5.13, -2.4, 21.81], [-3.71, -5.16, 22.09], [-5.16, -5.26, 23.02], [-5.14, -2.51, 23.53], [-3.67, -1.71, 23.91], [-5.2, -6.86, 23.71], [-5.2, -4.04, 24.17], [-3.67, -7.37, 24.35], [-2.18, -0.23, 6.8], [-6.53, -3.8, 6.62], [-0.73, -1.03, 6.73], [-2.18, -6.21, 6.92], [-6.53, -5.27, 7.32], [-0.73, -2.59, 7.69], [-2.18, -2.32, 8.64], [-6.53, -5.25, 9.08], [-2.18, -5.19, 10.02], [-2.18, -2.2, 10.38], [-0.73, -1.36, 10.82], [-2.18, -6.58, 11.04], [-2.18, -3.79, 11.05], [-6.53, -7.38, 11.53], [-2.18, -4.01, 12.77], [-0.73, 0.0, 13.25], [-6.53, -4.82, 13.27], [-2.18, -2.43, 13.47], [-0.73, -1.59, 13.92], [-6.53, -6.22, 14.29], [-2.18, -6.19, 15.24], [-0.73, -1.41, 15.64], [-2.18, -1.38, 16.59], [-2.18, -6.0, 16.96], [-6.53, -5.17, 17.41], [-2.18, -2.78, 17.61], [-2.18, -7.6, 17.63], [-0.73, -3.58, 18.11], [-2.18, -0.22, 19.35], [-0.74, -3.78, 19.79], [-0.73, -1.02, 19.86], [-2.21, -6.21, 19.96], [-6.56, -5.38, 20.4], [-0.75, -2.45, 20.87], [-2.18, -2.49, 21.87], [-6.59, -5.14, 22.08], [-2.24, -5.33, 22.97], [-2.25, -2.62, 23.64], [-0.81, -1.66, 24.19], [-2.25, -6.98, 23.41], [-2.3, -4.22, 24.3], [-6.7, -7.34, 24.45], [-5.08, -7.83, 6.8], [-3.63, -11.4, 6.62], [-3.63, -8.63, 6.73], [-5.08, -13.8, 6.92], [-3.63, -12.86, 7.32], [-3.63, -10.19, 7.69], [-5.08, -9.92, 8.64], [-3.63, -12.85, 9.08], [-5.08, -12.78, 10.02], [-5.08, -9.79, 10.38], [-3.63, -8.96, 10.82], [-5.08, -14.18, 11.04], [-5.08, -11.39, 11.05], [-3.63, -14.98, 11.53], [-5.08, -11.61, 12.77], [-3.63, -7.6, 13.25], [-3.63, -12.42, 13.27], [-5.08, -10.03, 13.47], [-3.63, -9.19, 13.92], [-3.63, -13.82, 14.29], [-5.08, -13.79, 15.24], [-3.63, -9.0, 15.64], [-5.08, -8.97, 16.59], [-5.08, -13.6, 16.96], [-3.63, -12.77, 17.41], [-5.08, -10.37, 17.61], [-5.08, -15.19, 17.63], [-3.63, -11.18, 18.11], [-5.08, -7.81, 19.35], [-3.61, -11.37, 19.85], [-3.62, -8.61, 19.88], [-5.05, -13.81, 20.03], [-3.61, -12.97, 20.5], [-3.6, -10.0, 20.93], [-5.05, -9.96, 21.91], [-3.61, -12.79, 22.23], [-5.06, -12.85, 23.18], [-4.97, -9.98, 23.67], [-3.54, -9.15, 24.22], [-5.2, -14.37, 24.13], [-4.84, -11.57, 24.27], [-3.67, -15.1, 24.49], [-2.18, -7.83, 6.8], [-6.53, -11.4, 6.62], [-6.53, -8.63, 6.73], [-7.98, -13.8, 6.92], [-6.53, -12.86, 7.32], [-6.53, -10.19, 7.69], [-2.18, -9.92, 8.64], [-6.53, -12.85, 9.08], [-7.98, -12.78, 10.02], [-2.18, -9.79, 10.38], [-6.53, -8.96, 10.82], [-7.98, -14.18, 11.04], [-2.18, -11.39, 11.05], [-6.53, -14.98, 11.53], [-7.98, -11.61, 12.77], [-6.53, -7.6, 13.25], [-6.53, -12.42, 13.27], [-2.18, -10.03, 13.47], [-6.53, -9.19, 13.92], [-6.53, -13.82, 14.29], [-7.98, -13.79, 15.24], [-6.53, -9.0, 15.64], [-2.18, -8.97, 16.59], [-7.98, -13.6, 16.96], [-6.53, -12.77, 17.41], [-2.18, -10.37, 17.61], [-7.98, -15.19, 17.63], [-6.53, -11.18, 18.11], [-2.18, -7.81, 19.35], [-6.51, -11.37, 19.84], [-6.53, -8.62, 19.88], [-7.96, -13.81, 20.03], [-6.51, -12.98, 20.49], [-6.5, -10.01, 20.92], [-2.13, -10.0, 21.92], [-6.49, -12.82, 22.21], [-7.93, -12.81, 23.17], [-2.09, -10.0, 23.66], [-6.43, -9.19, 24.39], [-8.04, -14.43, 23.79], [-7.68, -11.55, 24.35], [-3.8, -0.12, 24.43], [-1.98, -8.85, 36.61], [-5.69, -5.18, 36.61], [-3.59, -8.85, 36.61], [-2.8, -5.93, 36.2], [-6.55, -8.11, 35.86], [-5.69, -6.63, 35.87], [-4.84, -8.12, 35.86], [-4.83, -7.12, 34.38], [-5.69, -8.62, 34.38], [-6.56, -7.11, 34.38], [-2.79, -9.31, 33.84], [-3.67, -6.43, 33.4], [-2.79, -4.91, 33.4], [-1.92, -6.43, 33.4], [-1.94, -5.41, 31.95], [-2.79, -6.94, 31.96], [-3.65, -5.41, 31.95], [-5.69, -7.61, 31.47], [-6.56, -4.74, 30.96], [-2.79, -8.29, 31.0], [-4.79, -4.73, 30.97], [-1.92, -8.78, 29.58], [-5.63, -5.27, 29.55], [-3.66, -8.81, 29.58], [-2.71, -5.97, 28.89], [-6.55, -8.11, 28.61], [-5.6, -6.64, 28.62], [-4.8, -8.19, 28.57], [-4.73, -7.15, 27.15], [-5.75, -8.68, 27.14], [-6.49, -7.09, 27.2], [-2.88, -9.31, 26.8], [-3.49, -6.5, 26.11], [-2.62, -4.89, 25.77], [-1.74, -6.46, 26.13], [-4.89, -3.78, 36.61], [-2.79, -0.11, 36.61], [-6.5, -3.79, 36.61], [-5.7, -0.87, 36.2], [-3.65, -3.05, 35.86], [-2.79, -1.57, 35.87], [-1.93, -3.05, 35.86], [-1.93, -2.05, 34.38], [-2.79, -3.55, 34.38], [-3.66, -2.05, 34.38], [-5.69, -4.24, 33.84], [-0.76, -1.37, 33.4], [-8.6, -15.04, 33.4], [-4.82, -1.37, 33.4], [-4.84, -0.35, 31.95], [-5.69, -1.88, 31.96], [-0.74, -0.35, 31.95], [-2.79, -2.55, 31.47], [-6.59, -14.89, 30.97], [-5.68, -3.22, 30.95], [-4.83, -14.87, 30.98], [-4.77, -3.74, 29.51], [-2.79, -0.2, 29.52], [-6.52, -3.77, 29.49], [-5.67, -0.83, 29.03], [-3.6, -3.09, 28.47], [-2.69, -1.56, 28.52], [-1.84, -3.09, 28.47], [-1.82, -2.11, 27.01], [-2.74, -3.6, 27.0], [-3.58, -1.98, 27.09], [-5.6, -4.36, 26.46], [-0.58, -1.52, 25.97], [-3.02, -15.1, 26.4], [-4.72, -1.08, 26.29], [-4.89, -13.91, 36.61], [-2.79, -10.24, 36.61], [-6.5, -13.92, 36.61], [-5.7, -11.0, 36.2], [-3.65, -13.18, 35.86], [-2.79, -11.69, 35.87], [-7.74, -13.18, 35.86], [-7.73, -12.18, 34.38], [-2.79, -13.68, 34.38], [-3.66, -12.18, 34.38], [-5.69, -14.37, 33.84], [-6.57, -11.5, 33.4], [-5.7, -9.98, 33.4], [-4.82, -11.5, 33.4], [-4.84, -10.48, 31.95], [-5.69, -12.01, 31.96], [-6.55, -10.48, 31.95], [-2.79, -12.68, 31.47], [-3.66, -9.8, 31.01], [-5.73, -13.35, 30.99], [-1.92, -9.81, 31.0], [-4.86, -13.83, 29.57], [-2.8, -10.31, 29.56], [-6.63, -13.84, 29.55], [-5.75, -10.96, 29.12], [-3.78, -13.08, 28.58], [-2.89, -11.6, 28.53], [-7.82, -13.13, 28.53], [-7.9, -12.11, 27.04], [-2.98, -13.64, 27.13], [-3.88, -12.09, 27.06], [-5.79, -14.17, 26.9], [-6.96, -11.48, 25.82], [-6.05, -9.93, 25.98], [-5.12, -11.45, 25.78]], "largest_force_eV_per_A": 0.06}, "notes_on_the_results": {"warnings": ["The slab of Si₃N₄ carries a field, by which its levels are put 0.13 eV higher at the interface than in its middle. The values are less sure for that.", "Alone, the slab of Si₃N₄ has states deep in its gap, as a face that isn't fully reconstructed does. Its bare levels, the dipole and the work may therefore be far from a real surface's, and so may the line-up where the crystals hardly bond."]}, "run_times": ["structure search with the learned potential PET-MAD and D3 (273 atoms): 1,056 s on 16 vCPUs (AMD EPYC).", "r²SCAN+rVV10 potentials and edges of a bulk crystal in our DFT code (14 atoms): 7 s on 16 vCPUs (AMD EPYC).", "HSE06 band edges of a bulk crystal in our DFT code (14 atoms): 12 s on 16 vCPUs (AMD EPYC).", "r²SCAN+rVV10 relaxation of a slab in our DFT code, 3 runs (105 to 273 atoms): 126 to 1,084 s each on 16 vCPUs (AMD EPYC, Intel Xeon).", "r²SCAN+rVV10 single point of a slab in our DFT code, 3 runs (105 to 273 atoms): 56 to 281 s each on 16 vCPUs (AMD EPYC, Intel Xeon)."]}